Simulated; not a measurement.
{"series": "Adsorption of the disubstituted silanes, SiH2X2, on chlorinated rutile TiO₂(110), with 2.6 terminal Cl and 2.6 bridging Cl per nm²", "what_changes": "the group X", "about": "These values are gathered from the members' own records, and the series may have further members that aren't given here. A pair of members is compared in the methods that have both. The methods disagree on it if two put it in opposite orders, each by more than any stated margin, and it's otherwise too close to tell if one is within that margin. Signs are counted likewise. A percentage is null where the mean size is within the margin. Agreement between methods doesn't show that they're right.", "quantities": [{"quantity": "adsorption energy, in eV", "methods_and_checks": ["Plane-wave PAW DFT, with one adsorbate in a periodic slab's cell. A learned potential proposed the poses, r²SCAN+rVV10 relaxed the best, and the other functionals took its lowest structure, which they relaxed again on metals and left as it was elsewhere, so another form may be lower in them. Each value is for the lowest structure found in which the adsorbate stays whole, counted from the clean slab and the free adsorbate, and is negative for binding. A member that reacted in every start, or in effect in its lowest structure, is missing. Reactions weren't searched for and no barrier was calculated, so a member with no remark on a lower product may be only metastable too. Members can also differ in their cell, as each one's coverage shows, and unlike surfaces in their slab's thickness and in how fully they're ended."], "members": [{"member": "SiH2Cl2", "note": "0.9 per nm²; Cl bonded to the surface's Ti at 2.90 Å; the search also met a lower product of a reaction, at -0.81 eV in r²SCAN+rVV10; its class is unchecked against measurements", "r²SCAN+rVV10": -0.72, "rev-vdW-DF2": -0.59, "RPBE-D3": -0.56, "HSE06-D3": -0.89, "ωB97M-V": -0.82}, {"member": "SiH2I2", "note": "0.9 per nm²; I bonded to the surface's Ti at 3.29 Å; its class is unchecked against measurements", "r²SCAN+rVV10": -0.81, "rev-vdW-DF2": -0.69, "RPBE-D3": -0.68, "HSE06-D3": -1.16, "ωB97M-V": -0.93}, {"member": "SiH2(NEt2)2", "note": "0.4 per nm²; H partly bonded to the surface's Ti at 2.23 Å; the search also met a lower product of a reaction, at -3.03 eV in r²SCAN+rVV10; its class is unchecked against measurements; its own record has a doubt", "r²SCAN+rVV10": -1.23, "rev-vdW-DF2": -1.07, "RPBE-D3": -1.17, "HSE06-D3": -1.4}, {"member": "SiH2(NHtBu)2", "note": "0.4 per nm²; H bonded to the surface's Ti at 2.04 Å, with 1 Ti–Cl bond of the slab opened; the search also met a lower product of a reaction, at -3.25 eV in r²SCAN+rVV10; its class is unchecked against measurements", "r²SCAN+rVV10": -1.36, "rev-vdW-DF2": -1.18, "RPBE-D3": -1.27, "HSE06-D3": -1.59, "ωB97M-V": -1.46}], "agreement": {"margin": 0.05, "all methods": {"on_each_member's_sign": {"agree": 4, "disagree": 0}, "on_each_pair's_order": {"agree": 6, "disagree": 0}}, "rev-vdW-DF2 against r²SCAN+rVV10": {"on_each_member's_sign": {"agree": 4, "disagree": 0}, "on_each_pair's_order": {"agree": 6, "disagree": 0}, "mean_difference": 0.148, "mean_absolute_difference_as_percent_of_the_mean_size": 14.3, "mean_absolute_difference_in_changes_between_members_as_percent_of_their_mean_size": 9.0}, "RPBE-D3 against r²SCAN+rVV10": {"on_each_member's_sign": {"agree": 4, "disagree": 0}, "on_each_pair's_order": {"agree": 6, "disagree": 0}, "mean_difference": 0.11, "mean_absolute_difference_as_percent_of_the_mean_size": 10.7, "mean_absolute_difference_in_changes_between_members_as_percent_of_their_mean_size": 14.5}, "HSE06-D3 against r²SCAN+rVV10": {"on_each_member's_sign": {"agree": 4, "disagree": 0}, "on_each_pair's_order": {"agree": 6, "disagree": 0}, "mean_difference": -0.23, "mean_absolute_difference_as_percent_of_the_mean_size": 22.3, "mean_absolute_difference_in_changes_between_members_as_percent_of_their_mean_size": 25.6}, "ωB97M-V against r²SCAN+rVV10": {"on_each_member's_sign": {"agree": 3, "disagree": 0}, "on_each_pair's_order": {"agree": 3, "disagree": 0}, "mean_difference": -0.107, "mean_absolute_difference_as_percent_of_the_mean_size": 11.1, "mean_absolute_difference_in_changes_between_members_as_percent_of_their_mean_size": 3.1}}}]}